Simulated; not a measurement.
{"series": "Ordered monolayers: R = phenyl; bare Ru(10-10); 3.49 molecules per nm²", "what_changes": "the head", "about": "These values are gathered from the members' own records, and the series may have further members that aren't given here. A pair of members is compared in the methods that have both. The methods disagree on it if two put it in opposite orders, each by more than any stated margin, and it's otherwise too close to tell if one is within that margin. Signs are counted likewise. A percentage is null where the mean size is within the margin. Agreement between methods doesn't show that they're right.", "quantities": [{"quantity": "the energy of the equation, per molecule, in eV", "methods_and_checks": ["Plane-wave PAW DFT in VASP 6.6.1, at 0 K with no vibrations. rev-vdW-DF2 relaxed the structures, and r²SCAN+rVV10, optB88-vdW and BEEF-vdW are single points on those. These calculations missed our marks against measured monolayers, as their changes of work function are off by 69 to 87%, mostly too negative, and their energies are unchecked. A second, harder search of 55 random layers found a packing over 0.1 eV lower for 3 of them, by up to 0.3 eV (16%). It moved their changes of work function, which depend strongly on the packing, by about 0.14 eV (12%) on average, and by up to 1.6 eV."], "members": [{"member": "R–COOH → RCOO* + ½ H₂", "note": "A ring has leant over, and binds the metal through its own carbons, so its values are unlike an upright layer's, which in BEEF-vdW is often the lower.", "rev-vdW-DF2": -2.47, "r²SCAN+rVV10": -2.7, "optB88-vdW": -2.5, "BEEF-vdW": -1.7}, {"member": "R–NH₂ → RNH₂*", "note": "A ring has leant over, and binds the metal through its own carbons, so its values are unlike an upright layer's, which in BEEF-vdW is often the lower.", "rev-vdW-DF2": -1.7, "r²SCAN+rVV10": -1.9, "optB88-vdW": -1.71, "BEEF-vdW": -0.89}, {"member": "R–PO(OH)₂ → RPO₃H* + ½ H₂", "note": "A ring has leant over, and binds the metal through its own carbons, so its values are unlike an upright layer's, which in BEEF-vdW is often the lower. A proton has passed between the cell's heads, which hold 0 and 2 acidic H, so the equation gives only their average form.", "rev-vdW-DF2": -3.12, "r²SCAN+rVV10": -3.38, "optB88-vdW": -3.17, "BEEF-vdW": -2.11}, {"member": "R–SH → RS* + ½ H₂", "note": "A ring has leant over, and binds the metal through its own carbons, so its values are unlike an upright layer's, which in BEEF-vdW is often the lower.", "rev-vdW-DF2": -3.25, "r²SCAN+rVV10": -3.47, "optB88-vdW": -3.12, "BEEF-vdW": -2.33}], "agreement": {"margin": 0.1, "all methods": {"on_each_member's_sign": {"agree": 4, "disagree": 0}, "on_each_pair's_order": {"agree": 5, "disagree": 0, "too_close_to_tell": 1}}, "r²SCAN+rVV10 against rev-vdW-DF2": {"on_each_member's_sign": {"agree": 4, "disagree": 0}, "on_each_pair's_order": {"agree": 5, "disagree": 0, "too_close_to_tell": 1}, "mean_difference": -0.227, "mean_absolute_difference_as_percent_of_the_mean_size": 8.6, "mean_absolute_difference_in_changes_between_members_as_percent_of_their_mean_size": 3.6}, "optB88-vdW against rev-vdW-DF2": {"on_each_member's_sign": {"agree": 4, "disagree": 0}, "on_each_pair's_order": {"agree": 5, "disagree": 0, "too_close_to_tell": 1}, "mean_difference": 0.01, "mean_absolute_difference_as_percent_of_the_mean_size": 2.1, "mean_absolute_difference_in_changes_between_members_as_percent_of_their_mean_size": 10.6}, "BEEF-vdW against rev-vdW-DF2": {"on_each_member's_sign": {"agree": 4, "disagree": 0}, "on_each_pair's_order": {"agree": 6, "disagree": 0}, "mean_difference": 0.878, "mean_absolute_difference_as_percent_of_the_mean_size": 33.3, "mean_absolute_difference_in_changes_between_members_as_percent_of_their_mean_size": 15.7}}}, {"quantity": "the change of work function, in eV", "methods_and_checks": ["Plane-wave PAW DFT in VASP 6.6.1, at 0 K with no vibrations. rev-vdW-DF2 relaxed the structures, and r²SCAN+rVV10, optB88-vdW and BEEF-vdW are single points on those. These calculations missed our marks against measured monolayers, as their changes of work function are off by 69 to 87%, mostly too negative, and their energies are unchecked. A second, harder search of 55 random layers found a packing over 0.1 eV lower for 3 of them, by up to 0.3 eV (16%). It moved their changes of work function, which depend strongly on the packing, by about 0.14 eV (12%) on average, and by up to 1.6 eV."], "members": [{"member": "R–COOH → RCOO* + ½ H₂", "note": "A ring has leant over, and binds the metal through its own carbons, so its values are unlike an upright layer's, which in BEEF-vdW is often the lower.", "rev-vdW-DF2": -0.75, "r²SCAN+rVV10": -0.7, "optB88-vdW": -0.71, "BEEF-vdW": -0.56}, {"member": "R–NH₂ → RNH₂*", "note": "A ring has leant over, and binds the metal through its own carbons, so its values are unlike an upright layer's, which in BEEF-vdW is often the lower.", "rev-vdW-DF2": -2.01, "r²SCAN+rVV10": -2.02, "optB88-vdW": -1.99, "BEEF-vdW": -1.89}, {"member": "R–PO(OH)₂ → RPO₃H* + ½ H₂", "note": "A ring has leant over, and binds the metal through its own carbons, so its values are unlike an upright layer's, which in BEEF-vdW is often the lower. A proton has passed between the cell's heads, which hold 0 and 2 acidic H, so the equation gives only their average form.", "rev-vdW-DF2": 0.04, "r²SCAN+rVV10": 0.13, "optB88-vdW": 0.08, "BEEF-vdW": 0.22}, {"member": "R–SH → RS* + ½ H₂", "note": "A ring has leant over, and binds the metal through its own carbons, so its values are unlike an upright layer's, which in BEEF-vdW is often the lower.", "rev-vdW-DF2": -1.3, "r²SCAN+rVV10": -1.24, "optB88-vdW": -1.28, "BEEF-vdW": -1.13}], "agreement": {"margin": 0.3, "all methods": {"on_each_member's_sign": {"agree": 3, "disagree": 0, "too_close_to_tell": 1}, "on_each_pair's_order": {"agree": 6, "disagree": 0}}, "r²SCAN+rVV10 against rev-vdW-DF2": {"on_each_member's_sign": {"agree": 3, "disagree": 0, "too_close_to_tell": 1}, "on_each_pair's_order": {"agree": 6, "disagree": 0}, "mean_difference": 0.0475, "mean_absolute_difference_as_percent_of_the_mean_size": 5.1, "mean_absolute_difference_in_changes_between_members_as_percent_of_their_mean_size": 4.6}, "optB88-vdW against rev-vdW-DF2": {"on_each_member's_sign": {"agree": 3, "disagree": 0, "too_close_to_tell": 1}, "on_each_pair's_order": {"agree": 6, "disagree": 0}, "mean_difference": 0.03, "mean_absolute_difference_as_percent_of_the_mean_size": 2.9, "mean_absolute_difference_in_changes_between_members_as_percent_of_their_mean_size": 1.2}, "BEEF-vdW against rev-vdW-DF2": {"on_each_member's_sign": {"agree": 3, "disagree": 0, "too_close_to_tell": 1}, "on_each_pair's_order": {"agree": 6, "disagree": 0}, "mean_difference": 0.165, "mean_absolute_difference_as_percent_of_the_mean_size": 16.1, "mean_absolute_difference_in_changes_between_members_as_percent_of_their_mean_size": 3.3}}}]}